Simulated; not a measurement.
{"property": "segregation of a dopant, solute or vacancy to a planar fault", "host": "RuAl", "host_structure": "B2", "fault": "top of the slip by [0 0 1] on (1 1 0)", "guest": "V on a site of Al", "series": ["Guests on sites of Al at the top of the slip by [0 0 1] on (1 1 0) in B2 RuAl"], "definition": "A segregation energy is that of the cell with the guest at a site, less that with it at the reference, 9.5 Å from the fault's middle. A negative one means that the fault binds the guest. The crystal has slipped by 0.50 of the vector, where its energy is highest, so a negative one lowers the barrier to slip.", "method": "r²SCAN, with plane waves and PAW, in a fixed periodic cell of 120 sites, in which the faults lie 21 Å apart and the guest 8.4 Å from its images. The learned potential PET-MAD, which knows no charge, relaxed 15 starts, with the guest or its neighbours pushed off each site. r²SCAN relaxed every atom, from each ideal site, keeping each start's symmetry, with each atomic plane's centre held sideways. The plane waves faded out smoothly about a cutoff of 450 eV, with Gaussian smearing of 0.2 eV, and energies are taken to zero width. It was relaxed on 3×3×1 k-points, and its energy is on 9×8×3. The DFT code's search for lower electronic states ran on each final structure, on the coarser mesh, and included magnetic ones. PBEsol and RPBE repeated the main sites as single points on r²SCAN's structures, at 360 and 360 eV. The structures were scaled by 0.998 for PBEsol and 1.013 for RPBE, which brings the pure host to that functional's own volume. There is no spin–orbit coupling, and no vibration or temperature. Neighbours are listed out to 3.15 Å, or to 1.22 times the nearest one's distance if that is more.", "known_errors": "These segregation energies haven't been checked against measurements. Wider or longer cells, or denser k-meshes, moved the energies of ten substitutional solutes in nonmagnetic elemental metals by 0.005 eV (5%) on average, and at most by 0.02. Larger cells weren't tried in compounds. A search with three times the starts and no symmetry changed one of 13 cases drawn at random, none of them an interstitial, by over 0.01 eV. That was Ni in TiN, by 0.06, which can leave its site in several directions. A metal's expansion is an estimate, corrected by the finer mesh's stress and a guessed stiffness, and can differ by 0.05 Å from its relaxed structure's.", "doubts": ["Some of these results are doubtful; see the notes after them."], "segregation_energy_on_the_site_nearest_the_fault's_middle_eV": {"r2SCAN": 0.622, "PBEsol": 0.44, "RPBE": 0.446}, "agreement": "The methods agree on the sign. They span 0.182, or 36% of their mean size.", "lowest_site_near_the_fault": {"height_ang": -5.3, "segregation_energy_eV": {"r2SCAN": 0.001, "PBEsol": -0.006, "RPBE": -0.001}}, "sites": [{"height_ang": -1.22, "segregation_energy_eV": {"r2SCAN": 0.622, "PBEsol": 0.44, "RPBE": 0.446}, "r2SCAN": {"without_the_guest": {"neighbours_ang": "1 Ru at 2.441, 2 Ru at 2.470, 4 Ru at 2.602, 2 Al at 2.848, 2 Al at 2.983", "bader_charge_e": 1.98, "moment_muB": -0.01}, "neighbours_ang": "2 Ru at 2.382, 1 Ru at 2.395, 4 Ru at 2.556, 2 Al at 2.836, 2 Al at 3.003", "move_off_the_site_ang": 0.09, "bader_charge_e": 1.11, "moment_muB": -0.11, "segregation_on_the_coarser_mesh_eV": 0.635}}, {"height_ang": -3.13, "segregation_energy_eV": {"r2SCAN": 0.174, "PBEsol": 0.124, "RPBE": 0.112}, "r2SCAN": {"without_the_guest": {"neighbours_ang": "4 Ru at 2.584, 2 Ru at 2.595, 2 Ru at 2.675, 2 Al at 2.848, 2 Al at 2.983, 2 Al at 3.021", "bader_charge_e": 2.11, "moment_muB": -0.0}, "neighbours_ang": "2 Ru at 2.513, 4 Ru at 2.567, 2 Ru at 2.723, 2 Al at 2.903, 2 Al at 2.976, 1 Al at 2.988, 1 Al at 2.995", "move_off_the_site_ang": 0.09, "bader_charge_e": 1.23, "moment_muB": -0.06, "segregation_on_the_coarser_mesh_eV": 0.154}}, {"height_ang": -5.3, "segregation_energy_eV": {"r2SCAN": 0.001, "PBEsol": -0.006, "RPBE": -0.001}, "r2SCAN": {"without_the_guest": {"neighbours_ang": "4 Ru at 2.580, 4 Ru at 2.584, 2 Al at 2.957, 2 Al at 2.983, 2 Al at 3.021", "bader_charge_e": 2.12, "moment_muB": 0.0}, "neighbours_ang": "2 Ru at 2.542, 4 Ru at 2.566, 2 Ru at 2.599, 2 Al at 2.949, 2 Al at 2.982, 2 Al at 3.043", "move_off_the_site_ang": 0.03, "bader_charge_e": 1.24, "moment_muB": -0.01, "segregation_on_the_coarser_mesh_eV": -0.036}}, {"height_ang": -7.37, "segregation_energy_eV": {"r2SCAN": -0.031}, "r2SCAN": {"without_the_guest": {"neighbours_ang": "6 Ru at 2.585, 2 Ru at 2.592, 2 Al at 2.957, 2 Al at 2.983, 2 Al at 3.002", "bader_charge_e": 2.11, "moment_muB": 0.0}, "neighbours_ang": "4 Ru at 2.566, 2 Ru at 2.569, 2 Ru at 2.582, 2 Al at 2.965, 2 Al at 2.984, 2 Al at 3.008", "move_off_the_site_ang": 0.0, "bader_charge_e": 1.23, "moment_muB": 0.01, "segregation_on_the_coarser_mesh_eV": -0.059}}, {"height_ang": -9.51, "role": "the reference", "stands_at_eV": 0.0, "r2SCAN": {"without_the_guest": {"neighbours_ang": "8 Ru at 2.582, 2 Al at 2.969, 2 Al at 2.983, 2 Al at 3.002", "bader_charge_e": 2.12, "moment_muB": -0.0}, "neighbours_ang": "2 Ru at 2.561, 6 Ru at 2.569, 2 Al at 2.979, 2 Al at 2.985, 2 Al at 3.004", "move_off_the_site_ang": 0.0, "bader_charge_e": 1.23, "moment_muB": 0.0}}], "clean_fault_r2SCAN": {"energy_mJ_per_m2": 1130, "expansion_along_the_normal_ang": 0.31, "volume_for_each_site_ang3": 13.47}, "perfect_crystal_r2SCAN": {"space_group": "Pm-3m (221)", "unstrained_cell_to_which_the_indices_refer": {"a_ang": 2.983, "b_ang": 2.983, "c_ang": 2.983, "alpha": 90.0, "beta": 90.0, "gamma": 90.0}, "bulk_modulus_at_fixed_shape_and_sites_GPa": 220}, "structures_r2SCAN": {"about": "The atoms are those nearest the guest, in Å from it, with z along the fault's normal.", "cell_ang": [[0.0, 8.438, 0.0], [-8.95, 0.0, 0.0], [-1.492, 0.0, 21.407]], "at_a_height_of_-1.22_ang": ["V 0.000 0.000 0.000", "Ru -1.481 0.000 -1.865", "Ru 1.484 0.000 -1.863", "Ru -0.002 0.000 2.395", "Ru -1.449 2.069 0.387", "Ru -1.449 -2.069 0.387", "Ru 1.454 2.067 0.388", "Ru 1.454 -2.067 0.388", "Al 0.002 2.144 -1.857", "Al 0.002 -2.144 -1.857", "Al -2.999 0.000 0.107", "Al 3.003 0.000 0.106", "Al -1.506 2.131 2.839", "Al -1.506 -2.131 2.839", "Al 1.510 2.131 2.839", "Al 1.510 -2.131 2.839", "Ru -2.967 0.000 2.545", "Ru 2.970 0.000 2.543", "Al 0.002 0.000 -4.008", "Al -2.995 2.117 -1.820", "Al -2.995 -2.117 -1.820", "Al 2.998 2.117 -1.822", "Al 2.998 -2.117 -1.822", "Al 0.002 4.219 0.097", "Ru -1.496 2.101 -3.935", "Ru -1.496 -2.101 -3.935", "Ru 1.500 2.100 -3.937", "Ru 1.500 -2.100 -3.937"], "at_the_reference": ["V 0.000 0.000 0.000", "Ru 1.486 0.000 2.086", "Ru -1.488 0.000 2.086", "Ru -1.485 2.096 0.012", "Ru -1.485 -2.096 0.012", "Ru 1.484 2.096 0.011", "Ru 1.484 -2.096 0.011", "Ru -1.483 0.000 -2.097", "Ru 1.483 0.000 -2.100", "Al 0.000 2.117 -2.095", "Al 0.000 -2.117 -2.095", "Al 2.984 0.000 -0.010", "Al -2.986 0.000 -0.011", "Al -0.001 2.115 2.133", "Al -0.001 -2.115 2.133", "Al -0.001 0.000 4.201", "Al 2.986 2.111 -2.093", "Al 2.986 -2.111 -2.093", "Al -2.986 2.110 -2.093", "Al -2.986 -2.110 -2.093", "Al -0.001 4.219 -0.009", "Al -0.001 0.000 -4.232", "Al 2.985 2.112 2.132", "Al 2.985 -2.112 2.132", "Al -2.987 2.112 2.132", "Al -2.987 -2.112 2.132"]}, "notes_on_the_results": {"doubts": ["The two farthest sites differ by 0.031 eV, or 5% of the largest energy near the fault, so the reference is that uncertain.", "r²SCAN gave the host's atoms moments of up to 0.39 μB, though it isn't a magnet, and magnetised the fault even without a guest. It tends to overstate metals' magnetism.", "This is the straight path's top. Without a guest, a path that relaxes sideways is 9% lower in r²SCAN."]}, "run_times": ["r²SCAN relaxation of the perfect crystal, in the DFT code (2 atoms): 15 s on 8 vCPUs (AMD EPYC).", "r²SCAN single points of the perfect crystal, in the DFT code (20 atoms): 61 s on 8 vCPUs (AMD EPYC).", "r²SCAN relaxations and single points along a slip, in the DFT code (20 atoms): 681 s on 16 vCPUs (AMD EPYC).", "a search of a guest's sites and forms on the learned potential PET-MAD (120 atoms): 55 s on 16 vCPUs (AMD EPYC).", "r²SCAN runs of the wide cell without a guest, in the DFT code, 2 runs (120 atoms): 275 to 501 s each on 16 vCPUs (AMD EPYC 9755, Intel Xeon).", "r²SCAN relaxation and single point of a guest at one site, in the DFT code, 6 runs (120 atoms): 1,134 to 5,102 s each on 32 vCPUs (AMD EPYC, AMD EPYC 9755).", "PBEsol search for the perfect crystal's volume, in the DFT code (2 atoms): 6 s on 8 vCPUs (AMD EPYC).", "PBEsol single points on r²SCAN's structures, in the DFT code, 4 runs (120 atoms): 27 to 30 s each on one H100.", "RPBE search for the perfect crystal's volume, in the DFT code (2 atoms): 9 s on 8 vCPUs (AMD EPYC).", "RPBE single points on r²SCAN's structures, in the DFT code, 4 runs (120 atoms): 30 to 32 s each on one H100."]}